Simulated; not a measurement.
{"property": "nucleation of a metal on a surface: a small cluster, flat against heaped", "metal": "Bi", "atoms": 5, "substrate": "bare ZrN(100)", "series": ["Bi clusters on bare ZrN(100), by the number of atoms", "Clusters of 5 atoms on bare ZrN(100), by the metal", "Clusters of 5 Bi atoms, by the substrate"], "slab": "The slab was cut from the bulk crystal, with 4 atomic layers. The lowest 2 are held at the bulk's places. Its cell has 104 atoms. ", "method": "Plane-wave PAW DFT, with a dipole correction, a 3×3 k-mesh and 0.15 eV of Gaussian smearing, from which the energies are extrapolated to none. r²SCAN+rVV10 (cutoff 510 eV) chose the structures. RPBE (510 eV) and PBEsol (510 eV) relaxed those again wherever they give a value, with no wider search. All are on r²SCAN+rVV10's lattice. In the DFT code each final energy had a search for lower electronic states with collinear spins, which doesn't try every magnetic order. There is no spin–orbit, zero-point or thermal term, and no vibrations were calculated. The free atom is in each method's lowest state, which needn't be the real atom's.", "search": "The learned potentials PET-MAD-S v1.6.0 and PET-OMat-S v1.0.0 (with D3) and a third one relaxed 470 random, grown and altered starts, and any that split or came within 4.3 Å of its periodic image was dropped. r²SCAN+rVV10 at 450 eV on a 2×2 k-mesh shifted off Γ began to relax 22 of their low structures, and went on with 4, of which 2 had the full settings. A potential also chose some of the relaxations' steps, but every structure here ends on DFT's own forces (at most 0.06 eV/Å, or 0.08 in the other relaxed methods).", "definitions": "A cluster is heaped if an atom sits on top of others, or stands over 1.2 Å above one and clearly further from the slab, so an upright one counts. Any other is called flat, and can be tilted, puckered or even three-dimensional. Either may be a saddle. One under which a bond of the slab has parted counts apart, as reacted. Reactions, alloying and defects weren't searched for. But for their difference, the energies are of the lower of flat and heaped, and a positive binding is a gain.", "known_errors": "This method missed our own marks against measurements. In r²SCAN+rVV10, dimers' binding on metals had a median error of 47% (0.09 eV; always guessing the measured median gives 34%), too strong in 6 of 14, with the right sign in 10 of 11 changes over 0.1 eV. Lone atoms' binding, nearly all on metals, had a median error of 26% (0.53 eV; always guessing the measured median gives 15%), too strong in 21 of 26, with the right sign in 48 of 62 changes over 0.1 eV. Whether the flat cluster of six is the lower gave the observed wetting in 50 of 59 pairs, and wrongly said 'wets' in 9 and 'does not wet' in 0, while guessing that metals alone are wetted gets 50. No nitride, silica or passivated face was among these. A search of twice the effort from another seed, on 25 random pairs of this sort, ended over 0.1 eV lower for 8 of 129 structures and as much higher for 1 (by at most 1.2 eV, or 11% of that one's binding against free atoms). It found 6 forms that the first hadn't, and missed 3. With a denser mesh (and a metal one layer thicker) or a wider sheet, the binding per atom of 12 clusters of four against free atoms moved by at most 0.09 eV (2%). Heaped less flat moved by at most 0.11 eV (10% of its mean size), but for one case whose new search missed the lowest heap, by 2.0 eV.", "doubts": ["Some of these results are doubtful; see the notes after them."], "note": "Its flat form's atoms differ in height by 0.9 Å, so that form isn't a level layer.", "energies_eV": {"heaped less flat, for the whole cluster (positive if flat is lower)": {"r²SCAN+rVV10": 0.3, "RPBE": 0.23, "PBEsol": -0.12}, "binding per atom, against lone adatoms": {"r²SCAN+rVV10": -0.04, "RPBE": 0.13, "PBEsol": 0.0}, "binding of the last atom, against a lone adatom": {"r²SCAN+rVV10": -0.2, "RPBE": -0.23, "PBEsol": 0.03}, "binding per atom, against free atoms": {"r²SCAN+rVV10": 2.95, "RPBE": 2.32, "PBEsol": 3.09}, "binding against two clusters, of 3 and 2 atoms": {"r²SCAN+rVV10": 0.33, "RPBE": 0.22, "PBEsol": 0.67}}, "agreement_on_the_sign": {"heaped less flat, for the whole cluster (positive if flat is lower)": "the methods disagree", "binding per atom, against lone adatoms": "too close to tell, as a value is within 0.04 eV of zero"}, "structures_in_r²SCAN+rVV10": {"surface_cell_ang": [[11.67, 0.0], [0.0, 11.67]], "flat": {"shape": "planar", "raised_atoms": 0, "distances_between_neighbours_ang": [3.0, 3.01, 3.02, 3.03, 3.52], "each_atom's_nearest_in_the_slab_ang": ["Zr 3.20", "Zr 3.21", "Zr 3.14, Zr 3.30, N 3.50", "N 2.32", "Zr 3.16, Zr 3.27, N 3.56, N 3.57"], "heights_over_the_clean_slab's_highest_atom_but_H_ang": [2.97, 3.03, 2.95, 2.15, 2.96], "largest_move_of_a_slab_atom_but_H_ang": 0.65, "bader_charge_e": -1.86, "atoms'_Hirshfeld_moments_muB": [0.0, 0.0, 0.0, 0.0, 0.0], "moment_of_the_cell_muB": 0.0, "work_function_eV": 3.97, "binding_within_the_cluster_lifted_off_and_frozen_eV": 6.54, "binding_of_that_frozen_cluster_to_the_slab_eV": 8.21, "distance_to_its_periodic_image_ang": 6.0, "atoms_from_its_middle_ang": ["Bi 1.76 1.00 0.16", "Bi -1.17 0.26 0.22", "Bi -0.48 -2.69 0.14", "Bi -2.53 3.38 -0.66", "Bi 2.42 -1.94 0.15"], "nearest_slab_atoms_ang": ["N -2.55 3.29 -2.98", "Zr -1.17 -3.41 -2.83", "Zr 3.28 -2.52 -2.85", "Zr -3.00 5.61 -2.89", "Zr -0.26 3.78 -2.86", "Zr 2.39 1.92 -2.84", "Zr -2.07 1.00 -2.78", "Zr 0.61 -0.76 -2.30", "Zr -4.84 2.85 -2.88"]}, "heaped": {"shape": "three-dimensional", "raised_atoms": 1, "distances_between_neighbours_ang": [3.12, 3.12, 3.12, 3.12, 3.41, 3.41, 3.42, 3.42], "each_atom's_nearest_in_the_slab_ang": ["N 4.77", "N 2.89, Zr 3.08, Zr 3.08", "N 2.89, Zr 3.08, Zr 3.08", "N 2.89, Zr 3.08, Zr 3.08", "N 2.88, Zr 3.08, Zr 3.08"], "heights_over_the_clean_slab's_highest_atom_but_H_ang": [4.57, 2.6, 2.6, 2.6, 2.59], "largest_move_of_a_slab_atom_but_H_ang": 0.24, "bader_charge_e": -1.58, "atoms'_Hirshfeld_moments_muB": [0.0, 0.0, 0.0, 0.0, 0.0], "moment_of_the_cell_muB": 0.0, "work_function_eV": 3.77, "binding_within_the_cluster_lifted_off_and_frozen_eV": 7.57, "binding_of_that_frozen_cluster_to_the_slab_eV": 6.87, "distance_to_its_periodic_image_ang": 8.1, "atoms_from_its_middle_ang": ["Bi 0.00 0.01 1.58", "Bi -2.01 1.33 -0.40", "Bi -1.33 -2.01 -0.39", "Bi 2.01 -1.34 -0.39", "Bi 1.34 2.01 -0.40"], "nearest_slab_atoms_ang": ["N 1.84 2.75 -3.14", "N -2.76 1.83 -3.14", "N 2.76 -1.84 -3.14", "N -1.84 -2.76 -3.14", "Zr -0.45 2.22 -2.90", "Zr 2.22 0.44 -2.90", "Zr -2.22 -0.45 -2.90", "Zr 0.44 -2.23 -2.90"]}}, "lone_adatom": {"binding_against_the_free_atom_eV": {"r²SCAN+rVV10": 2.99, "RPBE": 2.18, "PBEsol": 3.09}, "in_r²SCAN+rVV10": {"each_atom's_nearest_in_the_slab_ang": ["N 2.30"], "heights_over_the_clean_slab's_highest_atom_but_H_ang": [2.14], "largest_move_of_a_slab_atom_but_H_ang": 0.16, "bader_charge_e": -0.51, "atoms'_Hirshfeld_moments_muB": [0.0], "moment_of_the_cell_muB": 0.0, "work_function_eV": 2.71}}, "free_atom's_unpaired_electrons": {"r²SCAN+rVV10": 3.0, "RPBE": 3.0, "PBEsol": 3.0}, "clean_slab_in_r²SCAN+rVV10": {"work_function_eV": 2.29}, "other_runs": "Those of the lone adatom, the clean slab and the other references are in this pair's record of two atoms, and each smaller cluster's in its own.", "notes_on_the_results": {"doubts": ["The program questioned the state or energy of the heaped cluster of 4 in r²SCAN+rVV10 (density_in_vacuum), the heaped cluster of 4 in RPBE (density_in_vacuum), the heaped cluster of 4 in PBEsol (density_in_vacuum), the heaped cluster in r²SCAN+rVV10 (density_in_vacuum), the heaped cluster in RPBE (density_in_vacuum) and the heaped cluster in PBEsol (density_in_vacuum)."]}, "run_times": ["relaxations with a learned potential, and not DFT, 5 runs (109 atoms): 1 to 27 s each on one shared H100.", "search for a cluster's structures on the learned potential PET-MAD-S v1.6.0 (109 atoms): 276 s on 8 vCPUs (Intel Xeon).", "search for a cluster's structures on the learned potential PET-OMat-S v1.0.0 (109 atoms): 357 s on 8 vCPUs (Intel Xeon).", "r²SCAN+rVV10 points of a first look at a cluster, in the DFT code, 10 runs (109 atoms): 115 to 326 s each on 8 vCPUs (AMD EPYC, Intel Xeon).", "r²SCAN+rVV10 points of a first look at a cluster (first steps chosen on PET-OMat-S v1.0.0, corrected to them), in the DFT code, 6 runs (109 atoms): 123 to 483 s each on 8 vCPUs (AMD EPYC, Intel Xeon).", "r²SCAN+rVV10 points of a first look at a cluster (first steps chosen on PET-MAD-S v1.6.0, corrected to them), in the DFT code, 6 runs (109 atoms): 127 to 307 s each on 8 vCPUs (AMD EPYC, Intel Xeon).", "r²SCAN+rVV10 points that relax a cluster (first steps chosen on PET-MAD-S v1.6.0, corrected to them), in the DFT code (109 atoms): 279 s on 8 vCPUs (Intel Xeon).", "r²SCAN+rVV10 points that relax a cluster (first steps chosen on PET-OMat-S v1.0.0, corrected to them), in the DFT code (109 atoms): 625 s on 8 vCPUs (Intel Xeon).", "r²SCAN+rVV10 points that relax a cluster, with the search for lower states (first steps chosen on PET-MAD-S v1.6.0, corrected to them), in the DFT code, 2 runs (109 atoms): 763 to 768 s each on 32 vCPUs (AMD EPYC).", "RPBE points that relax a cluster, with the search for lower states (first steps chosen on PET-MAD-S v1.6.0, corrected to them), in the DFT code, 2 runs (109 atoms): 353 to 366 s each on 32 vCPUs (AMD EPYC, Intel Xeon).", "PBEsol points that relax a cluster, with the search for lower states (first steps chosen on PET-MAD-S v1.6.0, corrected to them), in the DFT code, 2 runs (109 atoms): 280 to 319 s each on 32 vCPUs (AMD EPYC).", "r²SCAN+rVV10 single points of a cluster lifted off its slab, with the search for lower states, in the DFT code, 2 runs (5 atoms): 730 to 780 s each on 8 vCPUs (Intel Xeon)."]}